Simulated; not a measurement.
{"property": "ideal tensile strength", "host": "GeO2", "host_structure": "rutile-type", "load": "tension along [0 0 1]", "series": ["Ideal strengths of rutile-type GeO2", "The ideal strength of rutile-type crystals in tension along [0 0 1]"], "definition": "The crystal is stretched along [0 0 1], which is z, with its atoms and the other five stresses relaxed. The x axis is along [1 0 0]. The ideal strength is the first peak of the true stress against the engineering strain, along a path that keeps the cell's periodicity and the symmetry that the load leaves. It is an upper bound for a crystal with no defects, and real ones usually fail far below it.", "method": "r²SCAN, PBEsol and RPBE each relaxed the crystal and followed its own path, in VASP 6.6.1 (a patched build), in a cell of 6 atoms with 432 k-points and Gaussian smearing of 0.07 eV. All values are from plane waves to 600 eV and the PAW datasets Ge_d_GW and O_GW_new. Stresses were corrected for the basis's Pulay stress. An optimiser of ours relaxed whatever the load's symmetry leaves free, until what was left should change the stress by about 1% or 0.02 GPa, though a point, even the peak, can be some 6% high where the crystal is about to give way. The highest point was then nudged, within that symmetry, and relaxed again more tightly. A fall of under 2% or 0.03 GPa isn't counted as a peak. The peak is the highest calculated point, so its strain can be off by half a step, and its stress can be about 2% low. HSE06 is a single point at r²SCAN's peak, on 54 k-points. Its stress is the slope of its energy along that path, with r²SCAN's change to the finer mesh added, so it only estimates its own peak. The runs had no spin. r²SCAN's path was tested near its highest stress, and further back if it was unstable there. The test took the phonons by finite displacements (Phonopy), at the 4 wavevectors of a supercell of 24 atoms with 32 k-points, and long waves in every direction from the elastic constants under that stress. It misses instabilities at other wavevectors, and any that has healed by that strain. Wavevectors are in the conventional cell's reciprocal vectors. A long wave's stiffness isn't given where a phonon at Γ is imaginary. Gaps are those on the k-mesh. There is no spin–orbit coupling, zero-point motion or temperature.", "known_errors": "On the cases calculated so far, the main method missed its check against published measurements, most of them taken from abstracts or at second hand: the limit in tension should be at least the strength of the best whiskers, nanowires and sheets, and was 2.4 times that at the median of 31 axes. But it was over 10% below in 5, mostly fcc metals along [1 1 0], whose measurements are themselves doubtful. Over all, the order was right in 84% of the pairs whose measurements differ by over 30%. In a sample of cases, a finer k-mesh with less smearing moved most peaks by under 1%, but several metals' by up to 7%. Where a curve pauses, the mesh can also decide whether that pause counts as the first peak, and so change the value severalfold. Single points in a second code, our DFT code, on the same structures gave most peak stresses within 2%, and all over 1 GPa within 6%. Where PBEsol's peak was estimated in the same way as HSE06's, as a test, it missed that functional's own by 1% at the median, but by over 10% in a few cases.", "peak_stress_GPa": {"r2SCAN": 42.8, "PBEsol": 39.1, "RPBE": 31.5, "HSE06": 42.8}, "agreement": "The methods span 11.3 GPa, or 29% of their mean size.", "strain_at_the_peak_percent": {"r2SCAN": 25.0, "PBEsol": 25.0, "RPBE": 22.5}, "how_the_path_ends": {"r2SCAN, PBEsol and RPBE": "The stress passes through a smooth peak."}, "earlier_instability": "In r²SCAN the path becomes unstable at about 15.5% strain and 39.1 GPa, which is 91% of its highest stress, by a soft phonon at q = (0.5, 0.5, 0.5). Beyond that the crystal would leave this path. It may fail there, or turn into a less symmetric form that carries more, which wasn't followed.", "peak_stress_over_modulus_under_this_load_r2SCAN": 0.094, "unstrained_crystal": {"space_group": "P4_2/mnm (136)", "conventional_cell_to_which_the_indices_refer": {"r2SCAN": {"a_ang": 4.419, "c_ang": 2.876}, "PBEsol": {"a_ang": 4.427, "c_ang": 2.883}, "RPBE": {"a_ang": 4.54, "c_ang": 2.912}}, "modulus_under_this_load_from_the_elastic_constants_r2SCAN_GPa": 453, "the_same_from_a_parabola_through_the_path's_first_three_points_r2SCAN_GPa": 456, "structure_r2SCAN": {"cell_ang": [[4.419, 0.0, 0.0], [0.0, 4.419, 0.0], [0.0, 0.0, 2.876]], "atoms_ang": ["Ge 0.000 0.000 0.000", "Ge 2.209 2.209 1.438", "O 1.352 1.352 0.000", "O 3.066 3.066 0.000", "O 0.857 3.561 1.438", "O 3.561 0.857 1.438"]}}, "path_r2SCAN": {"columns": ["strain_percent", "stress_GPa", "energy_meV_per_atom", "volume_change_percent", "strain_along_x_percent", "strain_along_y_percent", "the_Ge–O_bond_that_stretches_most_ang", "gap_eV"], "rows": ["0.0 | -0.01 | 0.0 | 0.0 | 0.0 | 0.0 | 1.881 | 2.39", "1.0 | 4.41 | 1.3 | 0.3 | -0.3 | -0.3 | 1.89 | 2.28", "2.5 | 10.5 | 7.8 | 0.7 | -0.9 | -0.9 | 1.903 | 2.13", "5.0 | 19.1 | 28.8 | 1.5 | -1.7 | -1.7 | 1.927 | 1.89", "7.5 | 25.9 | 60.6 | 2.4 | -2.4 | -2.4 | 1.952 | 1.67", "10.0 | 31.6 | 100.3 | 3.4 | -3.0 | -3.0 | 1.977 | 1.49", "12.5 | 35.8 | 146.4 | 4.4 | -3.7 | -3.7 | 2.004 | 1.36", "15.0 | 38.7 | 196.9 | 5.5 | -4.2 | -4.2 | 2.031 | 1.26", "17.5 | 40.6 | 249.9 | 6.6 | -4.8 | -4.8 | 2.059 | 1.21", "20.0 | 42.2 | 304.7 | 7.8 | -5.2 | -5.2 | 2.087 | 1.18", "22.5 | 42.5 | 360.2 | 8.9 | -5.7 | -5.7 | 2.116 | 1.2", "25.0 | 42.8 | 415.6 | 10.3 | -6.1 | -6.1 | 2.145 | 1.22", "27.5 | 42.5 | 470.6 | 11.6 | -6.5 | -6.5 | 2.175 | 1.24", "30.0 | 41.8 | 524.6 | 13.1 | -6.7 | -6.7 | 2.205 | 1.16"]}, "tests_of_stability_r2SCAN": {"columns": ["strain_percent", "lowest_phonon", "stiffness_of_the_softest_long_wave_GPa"], "rows": ["12.5 | 3.25 THz at q = (0, 0, 0.5) | 71.9", "15.0 | 1.44 THz at q = (0.5, 0.5, 0.5) | 58.4", "17.5 | 2.90i THz at q = (0.5, 0.5, 0.5) | 41.1", "20.0 | 3.98i THz at q = (0.5, 0.5, 0.5) | –"]}, "path_PBEsol_strain_percent_and_stress_GPa": "0.0 0.07; 1.0 4.03; 2.5 9.42; 5.0 17.2; 7.5 23.4; 10.0 28.4; 12.5 32.1; 15.0 34.9; 17.5 36.9; 20.0 38.1; 22.5 38.9; 25.0 39.1; 27.5 39.0; 30.0 38.3; 32.5 37.5", "path_RPBE_strain_percent_and_stress_GPa": "0.0 0.0; 1.0 3.44; 2.5 8.18; 5.0 14.8; 7.5 19.9; 10.0 24.0; 12.5 26.9; 15.0 29.0; 17.5 30.4; 20.0 31.2; 22.5 31.5; 25.0 31.3; 27.5 30.8", "at_the_highest_stress_r2SCAN": {"space_group": "P4_2/mnm (136)", "stresses_xx_yy_zz_yz_xz_xy_GPa_tension_positive": [-0.04, -0.04, 42.8, 0.0, 0.0, 0.0], "bonds_in_the_cell_with_their_lengths_unstrained_and_here_ang": ["8 Ge–O: 1.88 to 2.14", "4 Ge–O: 1.91 to 1.76"], "structure": {"cell_ang": [[4.15, 0.0, 0.0], [0.0, 4.15, 0.0], [0.0, 0.0, 3.595]], "atoms_ang": ["Ge 0.000 0.000 0.000", "Ge 2.075 2.075 1.798", "O 1.248 1.248 0.000", "O 2.902 2.902 0.000", "O 0.827 3.322 1.798", "O 3.322 0.827 1.798"]}}, "gaps_there_on_HSE06's_mesh_eV": {"HSE06": 2.37, "r2SCAN": 1.21}, "run_times": ["r²SCAN relaxation of the crystal, in VASP (6 atoms): 250 s on 16 vCPUs (AMD EPYC).", "r²SCAN relaxations along the path, in VASP (6 atoms): 464 s on 16 vCPUs (AMD EPYC).", "HSE06 single point at the peak, in VASP (6 atoms): 158 s on 32 vCPUs (Intel Xeon).", "r²SCAN single point at the peak, in VASP (6 atoms): 18 s on 16 vCPUs (Intel Xeon).", "r²SCAN phonons and stiffness of the unstrained crystal, in VASP (24 atoms): 559 s on 32 vCPUs (AMD EPYC).", "r²SCAN phonons and stiffness of the strained crystal, in VASP, 4 runs (24 atoms): 394 to 712 s each on 32 vCPUs (AMD EPYC).", "PBEsol relaxation of the crystal, in VASP (6 atoms): 48 s on 16 vCPUs (AMD EPYC).", "PBEsol relaxations along the path, in VASP (6 atoms): 198 s on 16 vCPUs (AMD EPYC).", "RPBE relaxation of the crystal, in VASP (6 atoms): 59 s on 16 vCPUs (AMD EPYC).", "RPBE relaxations along the path, in VASP (6 atoms): 173 s on 16 vCPUs (Intel Xeon)."]}